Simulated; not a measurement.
{"material": "P2₁/m TaSe₃(10-2) on R-3m LaCuO₂(01-12)", "family": "metals on semiconductors and insulators", "design": {"substrate": "LaCuO2", "film": "TaSe3", "fit": 1}, "method": "One abrupt interface between two stoichiometric slabs in vacuum, at 0 K, with the film strained to the substrate. Indices are on the axes of each space group's standard setting. Each crystal was relaxed beforehand in r²SCAN+rVV10 in VASP. The learned potential PET-MAD ranked its faces and endings, and with D3 chose the arrangement, and but for magnetic metals and some other magnets set the film's thinning and inner displacements and each slab's far face, which DFT holds as they are. r²SCAN+rVV10 in our DFT code (PAW, 480 eV, dipole correction) relaxed up to 6 Å on each side of the interface, and the same atoms of each slab alone, for up to three pairs of endings. The values are those of the pair with the highest work of separation less the cost of its two cuts, which is the potential's less what the bare slabs gain in DFT. Band edges are those of the unstrained bulk crystals in HSE06, plus any spin–orbit shift from r²SCAN in VASP, lined up by the atoms' potentials in each slab's middle, and followed to the interface along any field there.", "check_against_measurements": {"summary": "The barriers were compared with published measurements on 249 pairs, whatever face was measured and with a pair's two barriers related by its measured gap, and were 0.45 eV off for electrons and 0.53 for holes (root mean square), with the largest misses on wide gaps. Their differences between two substrates under one metal beat predicting none, though for electrons only narrowly without the gaps of over 5 eV, but those between two metals on one substrate didn't: they were 0.44 eV off against 0.38, though 70% of those measured at 0.2 eV or more had the right sign. The works were compared with those of 62 pairs, mostly from liquid drops on ceramics or glass and then raised by 28% (the median by which the solid metals' calculated surface energies exceed their liquids' measured surface tensions), and were 0.76 J/m² too high on average, most of all on nitrides, SiC and diamond, and their differences were worse than predicting none (1.04 against 0.54 J/m²). The dipole is unchecked. Where two metals' barriers were calculated to differ by 0.65 eV or more, the measured difference was typically a third of that, so a ranking of metals is the calculation's, and may not hold in real contacts. The 25 electron barriers that were calculated at 0.6 eV or less, with 1.5 eV or more for holes, were 0.5 eV too low on average. About a fifth of the library was added after this comparison: most of its magnets, ordered alloys and semimetals, every crystal of over 24 atoms, and those with Pr, Nd or a noble gas. Eleven electron barriers with those metals, seven of them Cr's, were then 0.77 eV off, or 0.43 without Cr on BN, which was 2.2 eV too low. Three more were stopped unfinished.", "properties": {"electron barrier": {"bar": "missed, with an error in a change of substrate of 0.63 eV, against a bar of 0.40 and 1.31 for predicting no change", "least_change_taken_as_resolved": "0.65 eV"}, "hole barrier": {"bar": "missed, with an error in a change of substrate of 0.80 eV, against a bar of 0.40 and 1.71 for predicting no change", "least_change_taken_as_resolved": "0.8 eV"}}, "failed": {"a barrier's change between two metals on one substrate": "an error of 0.44 eV, against a bar of 0.40 and 0.38 for predicting no change", "work of separation": "an error in a change of 1.04 J/m², against a bar of 0.45 and 0.54 for predicting no change"}}, "known_limit": "Against measurements of liquid metals on crystals with a gap, this method's works of separation did worse than predicting no change. They are those of ideal, clean faces, and can be many times the measured ones, above all on diamond, SiC and nitrides. Our DFT code often warns that a k-mesh, which is shifted off Γ, lacks the crystal's symmetry. For 107 bulk crystals with that warning, the HSE06 gaps were within 0.1 eV of VASP's. Its effect on the slabs is untested.", "warnings": ["Nothing tests how far the two crystals would react in time, or whether this interface could be grown. Other faces, endings or oxygen contents can give very different values."], "substrate": {"formula": "LaCuO2", "space_group": "R-3m", "lattice_lengths_A": [3.832, 3.832, 16.906], "face": "(01-12)", "cells_in_the_ending": 1, "outer_planes_before_relaxing": "O, LaCu at 0.7 Å, O at 1.3 Å", "on_the_relaxed_bare_face": "each element's outermost atom lies at a depth of 0.0 Å for O, 0.5 Å for La and 0.6 Å for Cu", "hse06_gap_eV": 3.82, "r2scan_rvv10_gap_without_spin_orbit_coupling_eV": 2.72, "spin_orbit_coupling_included": true, "bare_ionisation_energy_eV": 5.32, "bare_electron_affinity_eV": 1.51}, "film": {"formula": "TaSe3", "space_group": "P2_1/m", "lattice_lengths_A": [9.876, 3.516, 10.539], "face": "(10-2)", "cells_in_the_ending": 1, "outer_planes_before_relaxing": "Se, Se₂ at 1.3 Å, Ta at 1.9 Å, TaSe at 2.6 Å (the cut goes through a plane of TaSe₂, and leaves it partly filled, with Se)", "on_the_relaxed_bare_face": "each element's outermost atom lies at a depth of 0.0 Å for Se and 1.9 Å for Ta", "note": "The lattice lengths are the unstrained crystal's, and the bare levels the strained film's.", "bare_work_function_eV": 5.4}, "fit": "2 cells of TaSe₃(10-2) on 6 of LaCuO₂(01-12), with [010] along [20-2-1], in 139.2 Å² and 240 atoms; the film is strained by +4.9% and −3.4% in the plane and +0.7% along its normal", "values": {"electron_barrier_eV": 2.79, "hole_barrier_eV": 1.03, "work_of_separation_J_per_m2": 0.23, "shortest_distance_across_A": 3.05, "interface_dipole_eV": 1.1}, "standard_errors": {}, "definitions": {"electron_barrier_eV": "The substrate's conduction edge less the Fermi level.", "hole_barrier_eV": "The Fermi level less the substrate's valence edge.", "work_of_separation_J_per_m2": "The energy to part the interface into two relaxed slabs, with the film still strained.", "shortest_distance_across_A": "The shortest distance between an atom of the substrate and one of the film.", "interface_dipole_eV": "How far joining raises the film's levels against the substrate's, from where a common vacuum level puts them."}, "search": ["the learned potential PET-MAD, with D3's dispersion, relaxed 32 placings, and has a work of separation of 0.32 J/m² for this one", "LaCuO₂ ends, before relaxing and in one cell of its face, in O, LaCu at 0.7 Å, O at 1.3 Å", "TaSe₃ ends, before relaxing and in one cell of its face, in Se, Se₂ at 1.3 Å, Ta at 1.9 Å, TaSe at 2.6 Å (the cut goes through a plane of TaSe₂, and leaves it partly filled, with Se)"], "other_endings": [], "bonding": "shortest distance across 3.05 Å (Se–O, the film's atom first); contacts within 1.17 times their covalent radii and 0.7 Å of both atoms' shortest: Se–La 2.9 per nm² at 3.17–3.61 Å", "structure": {"cell_A": [[3.832, 6.054, 0.0], [-15.328, 12.108, 0.0], [0.0, 0.0, 50.4]], "symbols": "O La Cu O O La Cu O O La Cu O O La Cu O O La Cu O O La Cu O O La Cu O O La Cu O O La Cu O O La Cu O O La Cu O O La Cu O O La Cu O O La Cu O O La Cu O O La Cu O O La Cu O O La Cu O O La Cu O O La Cu O O La Cu O O La Cu O O La Cu O O La Cu O O La Cu O O La Cu O O La Cu O O La Cu O O La Cu O O La Cu O O La Cu O O La Cu O O La Cu O O La Cu O O La Cu O O La Cu O Se Se Se Ta Se Ta Se Se Se Se Se Ta Se Ta Se Se Se Se Ta Se Ta Se Se Se Se Se Se Ta Se Ta Se Se Se Se Ta Se Ta Se Se Se Se Se Ta Se Ta Se Se Se Se Se Se Ta Se Ta Se Se Se Se Se Ta Se Ta Se Se Se Se Ta Se Ta Se Se Se Se Se Se Ta Se Ta Se Se Se Se Ta Se Ta Se Se Se Se Se Ta Se Ta Se Se Se", "substrate_atoms": 144, "positions_from_the_learned_potential_A": [[-11.49, 16.76, 7.2], [-13.41, 11.9, 7.68], [-11.49, 15.07, 7.77], [-7.66, 13.35, 8.27], [-13.41, 11.91, 10.03], [-11.5, 13.29, 10.67], [-9.58, 16.29, 10.7], [-9.58, 14.62, 11.34], [-11.5, 13.17, 13.11], [-9.58, 14.52, 13.76], [-11.5, 17.55, 13.76], [-11.5, 9.82, 14.42], [-9.58, 14.38, 16.2], [-11.5, 15.74, 16.85], [-9.58, 12.71, 16.85], [-13.41, 11.03, 17.51], [-11.49, 15.63, 19.27], [-13.43, 10.9, 19.97], [-11.5, 13.96, 19.92], [-7.69, 12.3, 20.61], [-13.39, 10.79, 22.34], [-11.5, 12.28, 22.95], [-9.56, 15.14, 22.88], [-9.59, 13.47, 23.48], [-7.66, 10.7, 7.2], [-5.74, 11.9, 7.68], [-7.66, 9.02, 7.77], [-3.83, 7.3, 8.27], [-5.74, 11.91, 10.03], [-7.66, 7.24, 10.67], [-5.74, 10.24, 10.7], [-5.75, 8.56, 11.34], [-7.66, 7.12, 13.11], [-5.75, 8.47, 13.76], [-7.66, 11.5, 13.76], [-3.83, 9.82, 14.42], [-5.75, 8.33, 16.2], [-7.66, 9.68, 16.85], [-5.75, 6.66, 16.85], [-5.75, 11.03, 17.51], [-7.68, 9.59, 19.25], [-5.75, 10.92, 19.93], [-7.68, 7.9, 19.87], [-3.77, 6.17, 20.47], [-5.76, 10.93, 22.32], [-7.66, 6.23, 22.91], [-5.72, 9.16, 22.57], [-5.73, 7.41, 22.69], [-11.49, 10.7, 7.2], [-9.58, 11.9, 7.68], [-7.66, 15.07, 7.77], [-7.66, 7.3, 8.27], [-9.57, 11.91, 10.03], [-7.66, 13.29, 10.67], [-9.58, 10.24, 10.7], [-9.58, 8.56, 11.34], [-7.66, 13.17, 13.11], [-9.58, 8.47, 13.76], [-11.5, 11.5, 13.76], [-7.66, 9.82, 14.42], [-9.58, 8.33, 16.2], [-11.5, 9.68, 16.85], [-5.75, 12.71, 16.85], [-9.58, 11.03, 17.51], [-11.5, 9.58, 19.27], [-9.58, 10.91, 19.96], [-7.68, 13.96, 19.93], [-7.7, 6.21, 20.48], [-9.58, 10.86, 22.34], [-7.65, 12.28, 22.98], [-9.59, 9.14, 22.83], [-5.75, 13.52, 23.37], [-3.83, 10.7, 7.2], [-5.74, 5.85, 7.68], [-3.83, 9.02, 7.77], [0.01, 7.3, 8.27], [-5.74, 5.86, 10.03], [-3.83, 7.24, 10.67], [-1.91, 10.24, 10.7], [-1.92, 8.56, 11.34], [-3.83, 7.12, 13.11], [-1.92, 8.47, 13.76], [-3.83, 11.5, 13.76], [-3.83, 3.77, 14.42], [-1.92, 8.33, 16.2], [-3.83, 9.68, 16.85], [-1.92, 6.66, 16.85], [-5.75, 4.98, 17.51], [-3.85, 9.56, 19.24], [-5.74, 4.87, 19.93], [-3.8, 7.87, 19.86], [0.0, 6.15, 20.68], [-5.75, 4.72, 22.24], [-3.8, 6.16, 22.89], [-1.82, 9.04, 22.66], [-1.81, 7.32, 23.1], [0.0, 4.65, 7.2], [1.92, 5.85, 7.68], [0.01, 2.96, 7.77], [-11.49, 13.35, 8.27], [1.92, 5.86, 10.03], [0.0, 1.18, 10.67], [1.92, 4.19, 10.7], [-13.41, 14.62, 11.34], [0.0, 1.06, 13.11], [-13.41, 14.52, 13.76], [-0.0, 5.44, 13.76], [-11.5, 15.88, 14.42], [-13.41, 14.38, 16.2], [-0.0, 3.63, 16.85], [-13.41, 12.71, 16.85], [1.92, 4.98, 17.51], [0.05, 3.47, 19.25], [1.9, 4.89, 19.98], [0.03, 1.82, 19.97], [-11.51, 12.29, 20.59], [1.95, 4.64, 22.35], [-0.04, 0.07, 23.05], [-13.42, 15.05, 22.88], [-13.45, 13.38, 23.5], [-3.83, 4.65, 7.2], [-1.91, 5.85, 7.68], [0.01, 9.02, 7.77], [0.01, 1.24, 8.27], [-1.91, 5.86, 10.03], [0.0, 7.24, 10.67], [-1.91, 4.19, 10.7], [-1.92, 2.51, 11.34], [0.0, 7.12, 13.11], [-1.92, 2.42, 13.76], [-3.83, 5.44, 13.76], [-0.0, 3.77, 14.42], [-1.92, 2.28, 16.2], [-3.83, 3.63, 16.85], [1.92, 6.66, 16.85], [-1.92, 4.98, 17.51], [-3.83, 3.43, 19.25], [-1.9, 4.79, 19.96], [-0.02, 7.84, 20.02], [0.01, 0.16, 20.67], [-1.96, 4.65, 22.33], [-0.03, 5.96, 23.16], [-2.01, 2.92, 22.77], [1.85, 7.27, 23.27], [-7.16, 8.82, 43.2], [-10.23, 8.62, 42.04], [-5.38, 7.73, 41.72], [-7.98, 7.24, 41.29], [-12.8, 10.21, 41.08], [-10.34, 10.79, 40.51], [-3.63, 6.75, 39.99], [-8.07, 9.41, 39.75], [-6.89, 6.59, 38.86], [-11.3, 9.27, 38.58], [-12.82, 15.51, 38.09], [-4.54, 5.26, 38.04], [-1.88, 5.78, 37.96], [-7.0, 8.74, 37.3], [-0.63, 3.11, 36.92], [-9.61, 8.24, 36.91], [-12.96, 11.52, 36.61], [-4.71, 7.44, 36.57], [-13.66, 13.99, 36.15], [-3.48, 4.73, 35.5], [-0.81, 5.27, 35.42], [-7.85, 7.14, 35.38], [-11.1, 10.65, 34.86], [1.58, 4.04, 34.61], [-12.47, 13.42, 33.73], [-1.7, 3.78, 33.47], [-4.96, 7.29, 32.95], [-8.17, 15.21, 32.91], [-9.33, 9.7, 32.83], [-12.56, 15.58, 32.2], [-8.14, 6.99, 31.77], [0.15, 2.93, 31.73], [-3.31, 6.21, 31.47], [-12.18, 11.32, 31.42], [-5.88, 5.7, 31.0], [-7.13, 14.71, 30.35], [-8.3, 9.18, 30.3], [-13.39, 14.06, 30.26], [-1.53, 5.09, 29.56], [-5.99, 7.89, 29.5], [-4.84, 5.05, 28.55], [-9.27, 7.72, 28.32], [-2.56, 3.64, 27.65], [-0.18, 4.29, 26.68], [-4.95, 7.32, 27.08], [-7.58, 6.76, 26.73], [-2.74, 5.9, 26.23], [-5.71, 5.57, 25.29], [-5.24, 11.85, 43.2], [-8.31, 11.65, 42.04], [-3.47, 10.76, 41.72], [-6.06, 10.26, 41.29], [-10.88, 13.24, 41.08], [-8.43, 13.82, 40.51], [-1.72, 9.78, 39.99], [-6.16, 12.43, 39.75], [-4.97, 9.61, 38.86], [-9.38, 12.29, 38.58], [-14.74, 12.48, 38.09], [-2.63, 8.29, 38.04], [0.04, 8.81, 37.96], [-5.09, 11.77, 37.3], [1.28, 6.14, 36.92], [-7.69, 11.27, 36.91], [-11.05, 14.54, 36.61], [-2.8, 10.47, 36.57], [-11.74, 17.02, 36.15], [-1.57, 7.75, 35.5], [-2.73, 2.24, 35.42], [-5.93, 10.16, 35.38], [-9.18, 13.68, 34.86], [-0.33, 1.01, 34.61], [-10.56, 16.44, 33.73], [0.21, 6.81, 33.47], [-3.04, 10.32, 32.95], [-10.08, 12.18, 32.91], [-7.41, 12.72, 32.83], [-14.48, 12.56, 32.2], [-6.23, 10.02, 31.79], [2.07, 5.95, 31.73], [-1.34, 9.22, 31.4], [-10.26, 14.35, 31.42], [-3.95, 8.74, 31.02], [-9.06, 11.68, 30.38], [-6.4, 12.2, 30.3], [-11.47, 17.09, 30.26], [0.38, 8.16, 29.59], [-4.1, 10.88, 29.49], [-2.9, 8.05, 28.59], [-7.37, 10.75, 28.34], [-0.62, 6.65, 27.68], [1.78, 7.26, 26.89], [-3.09, 10.21, 27.1], [-5.72, 9.83, 26.63], [-0.84, 8.84, 26.24], [-3.93, 8.77, 25.09]], "relaxed_positions_A": [[-11.49, 16.76, 7.2], [-13.41, 11.9, 7.68], [-11.49, 15.07, 7.77], [-7.66, 13.35, 8.27], [-13.41, 11.91, 10.03], [-11.5, 13.29, 10.67], [-9.58, 16.29, 10.7], [-9.58, 14.62, 11.34], [-11.5, 13.17, 13.11], [-9.58, 14.52, 13.76], [-11.5, 17.55, 13.76], [-11.5, 9.82, 14.42], [-9.58, 14.38, 16.2], [-11.5, 15.74, 16.85], [-9.58, 12.71, 16.85], [-13.41, 11.03, 17.51], [-11.49, 15.62, 19.3], [-13.41, 10.91, 19.96], [-11.5, 13.96, 19.98], [-7.67, 12.31, 20.62], [-13.41, 10.77, 22.38], [-11.49, 12.21, 23.0], [-9.59, 15.12, 22.91], [-9.6, 13.45, 23.51], [-7.66, 10.7, 7.2], [-5.74, 11.9, 7.68], [-7.66, 9.02, 7.77], [-3.83, 7.3, 8.27], [-5.74, 11.91, 10.03], [-7.66, 7.24, 10.67], [-5.74, 10.24, 10.7], [-5.75, 8.56, 11.34], [-7.66, 7.12, 13.11], [-5.75, 8.47, 13.76], [-7.66, 11.5, 13.76], [-3.83, 9.82, 14.42], [-5.75, 8.33, 16.2], [-7.66, 9.68, 16.85], [-5.75, 6.66, 16.85], [-5.75, 11.03, 17.51], [-7.68, 9.58, 19.29], [-5.75, 10.93, 19.93], [-7.68, 7.9, 19.9], [-3.78, 6.18, 20.52], [-5.75, 10.91, 22.37], [-7.67, 6.24, 22.91], [-5.68, 9.17, 22.74], [-5.71, 7.43, 22.93], [-11.49, 10.7, 7.2], [-9.58, 11.9, 7.68], [-7.66, 15.07, 7.77], [-7.66, 7.3, 8.27], [-9.57, 11.91, 10.03], [-7.66, 13.29, 10.67], [-9.58, 10.24, 10.7], [-9.58, 8.56, 11.34], [-7.66, 13.17, 13.11], [-9.58, 8.47, 13.76], [-11.5, 11.5, 13.76], [-7.66, 9.82, 14.42], [-9.58, 8.33, 16.2], [-11.5, 9.68, 16.85], [-5.75, 12.71, 16.85], [-9.58, 11.03, 17.51], [-11.49, 9.58, 19.29], [-9.58, 10.93, 19.96], [-7.67, 13.98, 19.96], [-7.68, 6.23, 20.54], [-9.55, 10.82, 22.39], [-7.66, 12.3, 22.98], [-9.56, 9.12, 22.92], [-5.74, 13.5, 23.49], [-3.83, 10.7, 7.2], [-5.74, 5.85, 7.68], [-3.83, 9.02, 7.77], [0.01, 7.3, 8.27], [-5.74, 5.86, 10.03], [-3.83, 7.24, 10.67], [-1.91, 10.24, 10.7], [-1.92, 8.56, 11.34], [-3.83, 7.12, 13.11], [-1.92, 8.47, 13.76], [-3.83, 11.5, 13.76], [-3.83, 3.77, 14.42], [-1.92, 8.33, 16.2], [-3.83, 9.68, 16.85], [-1.92, 6.66, 16.85], [-5.75, 4.98, 17.51], [-3.85, 9.55, 19.28], [-5.74, 4.84, 19.92], [-3.81, 7.87, 19.9], [0.0, 6.16, 20.7], [-5.76, 4.7, 22.3], [-3.78, 6.12, 22.88], [-1.85, 9.03, 22.74], [-1.82, 7.33, 23.22], [0.0, 4.65, 7.2], [1.92, 5.85, 7.68], [0.01, 2.96, 7.77], [-11.49, 13.35, 8.27], [1.92, 5.86, 10.03], [0.0, 1.18, 10.67], [1.92, 4.19, 10.7], [-13.41, 14.62, 11.34], [0.0, 1.06, 13.11], [-13.41, 14.52, 13.76], [0.0, 5.44, 13.76], [-11.5, 15.88, 14.42], [-13.41, 14.38, 16.2], [0.0, 3.63, 16.85], [-13.41, 12.71, 16.85], [1.92, 4.98, 17.51], [0.04, 3.48, 19.28], [1.92, 4.86, 19.96], [0.03, 1.83, 19.98], [-11.5, 12.29, 20.65], [1.97, 4.65, 22.38], [0.0, 0.09, 23.01], [-13.38, 15.06, 22.93], [-13.41, 13.39, 23.54], [-3.83, 4.65, 7.2], [-1.91, 5.85, 7.68], [0.01, 9.02, 7.77], [0.01, 1.24, 8.27], [-1.91, 5.86, 10.03], [0.0, 7.24, 10.67], [-1.91, 4.19, 10.7], [-1.92, 2.51, 11.34], [0.0, 7.12, 13.11], [-1.92, 2.42, 13.76], [-3.83, 5.44, 13.76], [0.0, 3.77, 14.42], [-1.92, 2.28, 16.2], [-3.83, 3.63, 16.85], [1.92, 6.66, 16.85], [-1.92, 4.98, 17.51], [-3.83, 3.43, 19.29], [-1.89, 4.78, 19.95], [-0.01, 7.84, 20.02], [0.01, 0.17, 20.66], [-1.94, 4.61, 22.36], [0.01, 5.98, 23.08], [-1.97, 2.91, 22.91], [1.88, 7.29, 23.47], [-7.22, 8.84, 43.28], [-10.29, 8.64, 42.12], [-5.44, 7.75, 41.8], [-8.04, 7.25, 41.36], [-12.86, 10.23, 41.15], [-10.4, 10.81, 40.58], [-3.69, 6.77, 40.06], [-8.13, 9.42, 39.82], [-6.95, 6.6, 38.93], [-11.36, 9.28, 38.65], [-12.88, 15.53, 38.17], [-4.6, 5.28, 38.12], [-1.94, 5.8, 38.04], [-7.06, 8.76, 37.38], [-0.69, 3.13, 37.0], [-9.67, 8.26, 36.99], [-13.02, 11.53, 36.69], [-4.77, 7.46, 36.64], [-13.72, 14.01, 36.23], [-3.54, 4.74, 35.58], [-0.87, 5.28, 35.49], [-7.91, 7.15, 35.46], [-11.16, 10.67, 34.94], [1.53, 4.05, 34.68], [-12.53, 13.43, 33.8], [-1.76, 3.8, 33.55], [-5.01, 7.31, 33.03], [-8.22, 15.22, 32.99], [-9.38, 9.71, 32.9], [-12.63, 15.59, 32.25], [-8.17, 6.99, 31.88], [0.08, 2.95, 31.83], [-3.31, 6.19, 31.52], [-12.24, 11.32, 31.49], [-5.89, 5.69, 31.1], [-7.16, 14.7, 30.44], [-8.34, 9.18, 30.39], [-13.41, 14.04, 30.34], [-1.58, 5.12, 29.71], [-6.02, 7.87, 29.58], [-4.86, 5.04, 28.64], [-9.29, 7.71, 28.42], [-2.59, 3.63, 27.78], [-0.17, 4.25, 26.97], [-4.98, 7.26, 27.14], [-7.61, 6.76, 26.76], [-2.75, 5.86, 26.33], [-5.7, 5.54, 25.33], [-5.3, 11.87, 43.28], [-8.37, 11.66, 42.12], [-3.53, 10.78, 41.8], [-6.12, 10.28, 41.36], [-10.94, 13.26, 41.15], [-8.48, 13.83, 40.58], [-1.77, 9.79, 40.06], [-6.22, 12.45, 39.82], [-5.03, 9.63, 38.93], [-9.44, 12.31, 38.65], [-14.8, 12.5, 38.17], [-2.68, 8.3, 38.12], [-0.02, 8.82, 38.04], [-5.15, 11.78, 37.38], [1.22, 6.16, 37.0], [-7.75, 11.29, 36.99], [-11.11, 14.56, 36.69], [-2.85, 10.49, 36.64], [-11.8, 17.04, 36.23], [-1.63, 7.77, 35.58], [-2.79, 2.26, 35.49], [-5.99, 10.18, 35.46], [-9.24, 13.69, 34.94], [-0.39, 1.03, 34.68], [-10.62, 16.46, 33.8], [0.15, 6.82, 33.55], [-3.1, 10.33, 33.03], [-10.14, 12.2, 32.99], [-7.47, 12.74, 32.9], [-14.54, 12.57, 32.25], [-6.26, 10.02, 31.89], [2.0, 5.97, 31.83], [-1.37, 9.21, 31.48], [-10.32, 14.35, 31.49], [-3.97, 8.73, 31.11], [-9.08, 11.68, 30.48], [-6.43, 12.19, 30.4], [-11.49, 17.07, 30.34], [0.33, 8.16, 29.72], [-4.11, 10.88, 29.58], [-2.93, 8.06, 28.65], [-7.39, 10.74, 28.44], [-0.66, 6.65, 27.8], [1.77, 7.26, 27.1], [-3.08, 10.22, 27.14], [-5.7, 9.78, 26.72], [-0.83, 8.83, 26.32], [-3.89, 8.69, 25.2]], "largest_force_eV_per_A": 0.026}, "run_times": ["structure search with the learned potential PET-MAD and D3 (240 atoms): 513 s on 16 vCPUs (AMD EPYC).", "r²SCAN+rVV10 potentials and edges of a bulk crystal in our DFT code (4 atoms): 9 s on 16 vCPUs (Intel Xeon).", "HSE06 band edges of a bulk crystal in our DFT code (4 atoms): 7 s on 16 vCPUs (AMD EPYC).", "r²SCAN+rVV10 relaxation of a slab in our DFT code, 3 runs (96 to 240 atoms): 249 to 3,578 s each on 16 vCPUs (AMD EPYC, Intel Xeon).", "r²SCAN+rVV10 single point of a slab in our DFT code (240 atoms): 781 s on 60 vCPUs (AMD EPYC).", "r²SCAN+rVV10 single point of a slab in our DFT code, 2 runs (96 to 144 atoms): 238 to 323 s each on 16 vCPUs (AMD EPYC)."]}